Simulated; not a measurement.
{"formula": "Na3Er(PO4)2", "space_group": "C2/m", "property": "effective masses", "method": {"name": "r²SCAN without spin–orbit coupling or phonons, as the bare bands' conductivity masses, averaged over each edge's carriers at 300 K", "program": "Our DFT code and BoltzTraP2 26.3.1"}, "notes": ["A carrier's mass is the harmonic mean over directions.", "The distance to the next band is the least at one k-point, among the states within 0.1 eV of the edge.", "Real 4f levels, which are left out, can lie within the gap, and then take the place of a band edge.", "Values are capped at 50 mₑ. A heavier mass is only rough, and the interpolation's noise can make it far too light.", "Coordinates of k are in the reciprocal axes of the conventional cell.", "The remaining notes are on the crystal's structure and ground state.", "Er is calculated as trivalent, with its 4f electrons held in the core, so their moment and levels are left out. Its PAW file is pslibrary's, regenerated with an added f projector that was set by agreement with VASP.", "The gap in r²SCAN is usually too narrow, but the 4f levels that are left out, above all Pr's and Tb's, can really lie inside a wide gap, and make the real one narrower still."], "caution": "Some of these results are doubtful; see the notes after them.", "structure": {"cell": {"a": 8.796, "b": 5.569, "c": 7.03, "beta": 90.03}, "sites": [["Na", "2a", 0, 0, 0], ["Na", "4i", 0.3144, 0, 0.7867], ["Er", "2c", 0, 0, 0.5], ["P", "4i", 0.3472, 0, 0.2725], ["O", "4i", 0.2495, 0, 0.4541], ["O", "4i", 0.2465, 0, 0.0981], ["O", "8j", 0.0472, 0.2746, 0.7265]], "relaxed_in": "r²SCAN", "starting_structure": "a guess, made by putting other elements into another crystal's structure, and relaxing or resizing it with learned potentials"}, "values": {"electron_mass_mₑ": 0.5, "electron_masses_by_direction_mₑ": {"at 12° from [101]": 0.48, "along [10−1]": 0.5, "along b": 0.52}, "electron_density_of_states_mass_mₑ": 0.49, "effective_density_of_conduction_states_at_300_K_per_cm3": 8.6e+18, "conduction_bottom_at": "Γ", "distance_to_the_next_conduction_band_eV": 1.11, "hole_mass_mₑ": 4.4, "hole_masses_by_direction_mₑ": {"along b": 2.4, "along c": 4.0, "along a": "over 50"}, "hole_density_of_states_mass_mₑ": 7.0, "effective_density_of_valence_states_at_300_K_per_cm3": 4.7e+20, "valence_top_at": "zone-boundary point k = (1, 0, 0)", "distance_to_the_next_valence_band_eV": 0.09}, "ground_state": {"method": "r²SCAN", "program": "our DFT code", "energy_above_hull_meV_per_atom": 0, "magnetic_order_without_4f_moments": "none"}, "notes_on_the_results": {"notes": ["Holes, whose edge lies at the zone-boundary point k = (1, 0, 0): 2.37 mₑ along b, 3.95 along c and 97 along a, with a harmonic mean of 4.38. Their density-of-states mass, with all bands and valleys, is 7.02 mₑ. At the edge's own wavevector, the next band lies 0.23 eV lower. Among the states within 0.1 eV of the edge, that vertical distance falls to about 0.09 eV."], "on_the_method": {"known_error": "We have no test on bands as narrow as its holes', whose masses depend strongly on the functional, and whose real carriers often hop as small polarons."}}, "run_times": {"this_property": ["Our DFT code, r²SCAN single point with band energies, 5 runs (14 atoms, 64 k-points): from 7 s (bands at 150 k-points) to 14 s (bands at 320 k-points) on 16 vCPUs (Intel Xeon), summing to 51 s.", "Our DFT code, r²SCAN single point with band energies (14 atoms, 64 k-points, bands at 5 k-points): 14 s on 4 vCPUs (Intel Xeon).", "BoltzTraP2, band interpolation and Boltzmann transport (14 atoms, 5 bands, 496 irreducible k-points): 23 s on 4 vCPUs (AMD EPYC).", "Together these used 16 vCPU-minutes."]}}